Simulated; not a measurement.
{"film": "amorphous InGaZnO₄", "defect": "one Cl in place of an O", "series": "Cl atoms in place of O in amorphous InGaZnO₄, from site to site", "method": "Plane-wave PAW DFT in our DFT code, at the one k-point (¼, ¼, ¼) and at the film's own fixed lattice. r²SCAN found the structures, with the middle of a smooth cutoff at 330 eV in the searches and then at 540 eV. HSE06, DD-PBE0 and HISS are single points at those structures, at 510 eV. DD-PBE0 has 1/ε∞ = 0.276 of exact exchange, by the film's calculated ε∞, and HISS is a double range-separated hybrid. An even number of electrons was relaxed without spin, and then tested for a lower magnetic state in r²SCAN, but not in the hybrids. \"HSE06, relaxed\" is no single point, but has each structure converged again in HSE06. At each charge DFT relaxed starting structures about the site. Where a first round of those gave a form of the wanted sort, with an even number of electrons, a learned potential proposed more. The lowest form of that sort was taken, which needn't be the lowest in the cell. Where hops were searched, it then settled, step by step, into any lower minimum that it reaches with its charge kept, either over less than 0.2 eV or, if that minimum is no hop away, by a way no higher than its lowest hop. The film wasn't annealed about it. At +1 it's the ion Cl⁻ at the chosen O's site, or within 2.5 Å of it. At −1, r²SCAN searched for a form that traps two further electrons on metals, of which one lies within 4.2 Å of that site or of the ion. Where there is none, or the level (+1/−1) lies over the conduction edge, it's a shallow donor as far as this search shows, and any such trap is at most metastable. Its starts had the ion at or beside its site, so that form and level are for an ion that has had no time to diffuse away. Parting into a neutral vacancy and a distant ion is often lower, and is estimated apart, where both were calculated. That adds the vacancy's formation energy to that of the added ion that is its cell's lowest in r²SCAN, with no interaction or barrier. Charge 0 wasn't searched, since all three traps of one electron that we tested gave it to the band in a larger cell. A hop moves the defect by over 1.5 Å, or changes which anions are bonded to each other. It keeps its charge all the way, and in r²SCAN has a barrier back of at least 0.15 eV. Ways on which the charge leaves for a band weren't aimed at, and don't count. A move of under 2.5 Å counts only if the ion both loses a metal and gains one. Changing places with an O was hardly searched. A hop may only cross the void that it's in, and leaving that can take several times as much, so the lowest doesn't show how mobile it is. Its hops were aimed at places between the film's atoms. Most leave its own site vacant, though an O may move in. Those by way of a second vacancy, which may be far lower, weren't searched. A hop's barrier is r²SCAN's highest saddle over the start, with no zero-point energy or correction for images. Where it has several, those within 0.1 eV of that one were tested too, and some lower ones, as where its prefactor is large. Its rate adds the waiting time over any of them that lengthens the wait by a quarter or more in some method. An untested one may still be the slowest. A rate is along that one way, and counts no time in any minimum but the start. A hop's end may fall further. A single hop may be undone, so these aren't the activation energies of diffusion. Climbing-image nudged elastic bands (NEBs) ran towards the likeliest neighbouring minima. A saddle was sought at each hump, and any that converged was relaxed down both sides, until saddles, or NEBs with no hump, joined the two ends, or a few rounds had run. The lowest hops found are given, with each sort of end in turn. Rates are from harmonic transition-state theory with quantum modes and no thermal expansion, times Skodje and Truhlar's tunnelling factor for a parabolic barrier. A prefactor is one saddle's rate divided by exp(−barrier/kT), so it includes the zero-point energy, which the barrier leaves out. Every method's rate has r²SCAN's prefactor, in which any other mode within 15 cm⁻¹ of zero counts as 15. The modes are the whole cell's, at the lower cutoff. Structures and charges are r²SCAN's. A way that was still unjoined after a few rounds of NEBs was dropped, unless those put it under every joined hop, in which case more were run. In, Ga and Zn count as bonded to O, F or N within 2.65, 2.35 and 2.5 Å, and to Cl within 0.35 more. Two anions are bonded within 2.1 Å, or 2.3 with Cl. A metal's count of O leaves out an added O₂. Its bond to O is broken or made if it passes that length by 0.15 Å on both sides.", "film's_making": "The film is modelled by 8 cubic, periodic and stoichiometric cells of 168 atoms, with no surface and no hydrogen of their own. A learned potential cooled each from a melt, at 10 K/ps from 1,900 to 700 K, at no pressure. r²SCAN relaxed the cells to zero pressure, though a cube keeps a shear stress of about 1 GPa, and aged them: it put a vacancy (neutral, and +2) or a proton at each O, or a hydride beside each metal atom, relaxed, undid that and relaxed again, and kept any form that was over 0.04 eV lower with no O–O or metal–metal bond. A wider search can still find lower ones. A sputtered or ALD film isn't made so, and its structure may differ.", "known_errors": "At 14 sites of seven such defects in two compositions, r²SCAN's search was repeated with about twice the starts and paths. Two, of F and Cl in an O's place, found lower starts and hadn't ended. Of the others' 14 lowest barriers, eight stayed within 0.05 eV, and six fell, by 3 to 23%, so a lower hop is often missed. Converged again in cells four times as large, in r²SCAN at the lower cutoff, 13 barriers moved by 0.06 eV (root mean square; 4% of their mean), and one of them by about 20%. Another, which moves 26 atoms, didn't converge there. At the same structures, 94 r²SCAN barriers, none of them O₂'s, differed in VASP by 0.05 eV (root mean square; 4% of their mean), and the oxide ion's by 9%. Against the RPA at the same structures, 131 barriers of F, Cl, N₂ and the oxide ion differed by 8% in r²SCAN, 4% in HSE06, 5% in DD-PBE0 and 14% in HISS (root mean squares, over their mean of 1.3 eV). These defects' prefactors weren't tested, and nor was the harmonic approximation.", "lab_check": "We know of no measured barrier or rate that is surely this defect's, so these values are unchecked.", "cell": {"atoms": "In24 Ga24 Zn24 O96", "side_Å": 12.84, "film's_density_g/cm³": 5.84}, "site": "cell 5, site 102 (In2GaZn), an O that was chosen at random, apart from its cell's others", "charges": [{"charge": "+1", "start": {"it_is": "a chloride ion", "its_anions": [{"atom": "Cl", "its_metals_(and_how_many_O_each_has)": "Zn at 2.36 Å (3 O), Ga at 2.50 Å (5 O), In at 2.65 Å (5 O), In at 2.79 Å (4 O)", "Bader_charge_e": -0.68}]}, "search": "18 relaxations at neighbouring places, 23 NEBs and 19 saddles, some of which may be the same", "hops": [{"hop": "Cl moves to another place", "its_move_Å": 3.9, "its_metals": {"kept": "none", "lost": "In2GaZn", "gained": "In2"}, "from_its_site_at_the_start_and_the_end_Å": [0.3, 4.0], "an_O_ends_within_1_Å_of_where_it_was": false, "saddles_on_the_way": 3, "film's_change": {"furthest_move": "Cl by 3.90 Å", "move_over_0.5_Å": "1 Cl, 5 O, 2 In and 3 Zn", "bonds_broken": "4 In–O and 3 Zn–O", "bonds_made": "2 In–O, 1 Ga–O and 2 Zn–O"}, "saddle": {"its_unstable_mode_moves_most": "Cl", "its_anions": [{"atom": "Cl", "its_metals_(and_how_many_O_each_has)": "Zn at 2.44 Å (4 O), Ga at 2.62 Å (4 O), In at 2.78 Å (5 O)", "Bader_charge_e": -0.69}], "atoms_within_3.5_Å_of_the_moving_Cl_xyz": "Cl 0.00 0.00 0.00; Zn -1.62 0.17 -1.81; Ga 1.40 -0.69 -2.11; In -1.05 0.10 2.57; O -0.25 -1.24 -2.58; O 0.39 1.56 2.43; O -2.49 -0.92 1.56; O 2.90 -0.94 -0.86; O 2.00 1.10 -2.34; O 2.63 -0.18 2.28", "imaginary_wavenumber_cm⁻¹": 54}, "end": {"it_is": "a chloride ion", "its_anions": [{"atom": "Cl", "its_metals_(and_how_many_O_each_has)": "In at 2.58 Å (4 O), In at 2.62 Å (5 O)", "Bader_charge_e": -0.68}]}, "end_over_the_start_eV": {"r²SCAN": 1.46, "HSE06": 1.48, "DD-PBE0": 1.49, "HISS": 1.59, "HSE06, relaxed": 1.47}, "barrier_eV": {"r²SCAN": 2.1, "HSE06": 2.09, "DD-PBE0": 2.09, "HISS": 2.13, "HSE06, relaxed": 2.08}, "barrier's_range_across_methods": {"eV": 0.05, "percent_of_their_mean": 2}, "zero-point_change_eV": 0.01, "rates": {"100 °C": {"prefactor_THz": 30.0, "log10_of_the_rate_per_second": {"r²SCAN": -14.9, "HSE06": -14.8, "DD-PBE0": -14.7, "HISS": -15.3, "HSE06, relaxed": -14.6}, "range_in_decades": 0.7}, "250 °C": {"prefactor_THz": 35.0, "log10_of_the_rate_per_second": {"r²SCAN": -6.7, "HSE06": -6.6, "DD-PBE0": -6.5, "HISS": -7.0, "HSE06, relaxed": -6.5}, "range_in_decades": 0.5}, "400 °C": {"prefactor_THz": 38.0, "log10_of_the_rate_per_second": {"r²SCAN": -2.1, "HSE06": -2.1, "DD-PBE0": -2.0, "HISS": -2.4, "HSE06, relaxed": -2.0}, "range_in_decades": 0.4}}}], "barriers_of_the_other_hops_that_were_found,_in_r²SCAN_at_the_lower_cutoff_eV": [2.38, 3.6], "notes": ["r²SCAN's search also met a minimum 0.41 eV under the start, with the defect 3.0 Å away and 6 of the atoms moved by over 0.5 Å."]}], "note_on_the_runs": "A run of rough relaxations has up to four, with the time of all and the steps of the longest.", "run_times": ["rough r²SCAN relaxations of a search, in our DFT code, 5 runs (168 atoms): 724 to 1,141 s each on 4 vCPUs (AMD EPYC, Intel Xeon).", "rough r²SCAN bands, with their saddles and descents, in our DFT code, 23 runs (168 atoms): 231 to 5,561 s each on 4 vCPUs (AMD EPYC, AMD EPYC 9755, Intel Xeon).", "r²SCAN saddle search and single point, in our DFT code (168 atoms): 280 s on 8 vCPUs (AMD EPYC 9755).", "single points in HSE06, DD-PBE0, HISS, with the search for lower states, in our DFT code, 2 runs (168 atoms): 40 to 71 s each on one H100.", "HSE06 saddle search and single point, in our DFT code (168 atoms): 36 s on one H100.", "r²SCAN relaxation and single point, in our DFT code (168 atoms): 204 s on 8 vCPUs (AMD EPYC 9755).", "HSE06 relaxation and single point, in our DFT code (168 atoms): 40 s on one H100.", "the whole cell's rough r²SCAN force constants, by finite differences, in our DFT code, 2 runs (168 atoms): 191 to 199 s each on one H100."]}